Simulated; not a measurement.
{"material": "amorphous Si₉₄Sc₆ oxide", "family": "silicate, aluminate and oxynitride glasses", "design": {"Al": 0, "Mg": 0, "Sr": 0, "La": 0, "Y": 0, "Sc": 6, "Ta": 0, "Ti": 0, "nitrogen": 0}, "nominal_atomic_percent": {"Si": 31.65, "Sc": 2.02, "O": 66.33}, "method": "One small cell of this glass, which a learned potential quenched from the melt. r²SCAN in the DFT code relaxed the atoms without spin, in a cell whose volume the potential had set, and HSE06 was run on the result. A gap lies between a cell's highest filled and lowest empty levels at Γ, so tail and defect states count. The formation energy is from the elements' crystals and O₂ and N₂ molecules, with no correction. The quench is many orders of magnitude faster than any real melt's, and the glass has no hydrogen or pores, so a deposited film may be denser or lighter. This composition may crystallise or unmix when it is really melted.", "check_against_measurements": "None of these values has been checked against measurements.", "atoms_in_the_cell": {"O": 53, "Sc": 2, "Si": 25}, "shows_crystalline_order": false, "formation_energy_ev_per_atom": -2.941, "r2scan_gap_ev": 5.131, "hse06_gap_ev": 6.302, "relaxation": {"converged": true, "steps": 8, "energy_change_ev": -0.101, "largest_force_left_ev_per_angstrom": 0.02}, "structure_from_the_learned_potential": {"cubic_cell_side_angstrom": 10.667, "positions_angstrom": {"O": [[8.439, 0.406, 9.532], [6.892, 8.905, 9.194], [2.097, 5.68, 3.035], [3.061, 3.395, 2.224], [3.771, 9.712, 5.401], [10.31, 3.008, 9.968], [0.577, 3.811, 1.767], [1.442, 9.675, 9.876], [7.659, 0.712, 2.598], [3.725, 2.838, 8.573], [7.977, 6.508, 8.558], [10.255, 9.709, 8.065], [5.818, 6.5, 10.114], [3.684, 7.541, 6.866], [7.655, 8.741, 2.515], [1.307, 7.645, 8.126], [3.505, 8.112, 9.386], [5.348, 2.334, 2.61], [6.974, 2.37, 4.622], [5.129, 7.401, 4.726], [6.55, 10.324, 0.605], [10.477, 5.488, 10.572], [1.157, 3.538, 7.833], [3.994, 6.503, 1.352], [2.036, 4.005, 10.25], [5.134, 4.191, 4.485], [9.675, 6.987, 1.97], [2.994, 0.197, 3.207], [4.39, 1.626, 4.986], [5.299, 9.769, 2.76], [1.234, 3.46, 4.268], [7.953, 7.325, 0.404], [5.929, 9.01, 6.62], [9.995, 1.673, 7.664], [7.42, 5.788, 6.122], [5.211, 4.293, 0.837], [5.906, 0.972, 9.106], [8.139, 6.561, 3.821], [2.97, 5.522, 8.344], [9.709, 6.264, 6.343], [1.467, 7.22, 1.017], [10.204, 7.993, 10.092], [8.354, 8.394, 5.764], [1.88, 0.87, 5.52], [4.23, 1.955, 0.286], [9.429, 1.374, 4.58], [3.533, 9.729, 0.813], [8.021, 10.623, 7.108], [9.142, 4.166, 7.835], [3.52, 0.189, 9.1], [7.159, 10.468, 4.779], [6.53, 6.229, 2.098], [2.996, 8.263, 2.907]], "Sc": [[6.11, 5.837, 4.273], [0.41, 2.081, 5.381]], "Si": [[7.154, 7.363, 9.694], [6.792, 10.064, 2.166], [3.04, 9.574, 9.968], [10.3, 3.139, 8.357], [7.91, 1.114, 4.158], [4.43, 3.008, 1.48], [6.915, 10.48, 9.73], [7.32, 9.6, 6.1], [2.626, 6.907, 2.111], [8.536, 6.865, 5.354], [5.411, 2.632, 4.216], [8.572, 5.607, 7.378], [4.601, 8.413, 5.859], [3.252, 0.459, 4.811], [10.573, 6.952, 0.621], [1.752, 4.076, 2.893], [2.877, 7.166, 8.193], [0.467, 8.733, 9.009], [4.376, 1.534, 9.396], [8.022, 7.222, 2.069], [2.538, 3.983, 8.695], [5.401, 5.894, 0.898], [0.521, 4.071, 0.193], [3.719, 9.648, 2.411], [9.216, 0.262, 8.119]]}}, "structure_relaxed_by_dft": {"cubic_cell_side_angstrom": 10.667, "positions_angstrom": {"O": [[8.443, 0.38, 9.557], [6.839, 8.913, 9.184], [2.106, 5.693, 3.06], [3.06, 3.415, 2.216], [3.795, 9.695, 5.363], [10.294, 3.031, 9.98], [0.567, 3.872, 1.771], [1.467, 9.661, 9.888], [7.686, 0.69, 2.633], [3.718, 2.828, 8.559], [7.992, 6.532, 8.6], [10.276, 9.72, 8.083], [5.825, 6.472, 10.116], [3.649, 7.523, 6.834], [7.688, 8.732, 2.584], [1.296, 7.627, 8.157], [3.518, 8.104, 9.351], [5.329, 2.282, 2.585], [6.977, 2.428, 4.567], [5.142, 7.373, 4.726], [6.583, 10.302, 0.624], [10.501, 5.51, 10.521], [1.144, 3.524, 7.841], [3.992, 6.471, 1.351], [2.028, 4.002, 10.246], [5.092, 4.193, 4.405], [9.66, 6.93, 1.949], [3.035, 0.202, 3.171], [4.409, 1.619, 4.97], [5.326, 9.737, 2.751], [1.233, 3.45, 4.248], [7.9, 7.45, 0.436], [5.919, 8.971, 6.632], [9.959, 1.683, 7.695], [7.42, 5.816, 6.143], [5.229, 4.269, 0.838], [5.91, 0.981, 9.132], [8.155, 6.536, 3.834], [2.954, 5.509, 8.341], [9.694, 6.35, 6.377], [1.463, 7.199, 1.029], [10.201, 8.014, 10.119], [8.328, 8.43, 5.7], [1.896, 0.853, 5.476], [4.196, 1.945, 0.273], [9.402, 1.378, 4.647], [3.593, 9.715, 0.79], [8.019, 10.601, 7.131], [9.161, 4.202, 7.825], [3.533, 0.176, 9.076], [7.065, 10.544, 4.836], [6.545, 6.212, 2.097], [3.01, 8.268, 2.885]], "Sc": [[6.113, 5.809, 4.266], [0.442, 2.057, 5.329]], "Si": [[7.132, 7.389, 9.719], [6.825, 10.046, 2.193], [3.069, 9.558, 9.955], [10.287, 3.144, 8.373], [7.892, 1.133, 4.185], [4.421, 2.997, 1.471], [6.911, 10.478, 9.749], [7.292, 9.608, 6.097], [2.631, 6.9, 2.114], [8.522, 6.893, 5.359], [5.404, 2.631, 4.177], [8.574, 5.65, 7.391], [4.601, 8.39, 5.85], [3.282, 0.45, 4.775], [10.576, 6.947, 0.615], [1.758, 4.099, 2.89], [2.865, 7.153, 8.18], [0.473, 8.734, 9.03], [4.368, 1.524, 9.394], [8.023, 7.222, 2.091], [2.534, 3.971, 8.702], [5.407, 5.87, 0.902], [0.519, 4.089, 0.192], [3.751, 9.642, 2.394], [9.211, 0.257, 8.14]]}}, "run_times": ["a learned potential's quench at 7 K/ps in LAMMPS, 4 melts to a run, 4 runs (401 atoms): 4,031 to 5,306 s each on 4 vCPUs (AMD EPYC).", "a learned potential's quench of 6 small cells in LAMMPS (80 atoms): 195 s on 4 vCPUs (Intel Xeon).", "r²SCAN relaxation, 6 runs (80 atoms): 28 to 88 s each on 16 vCPUs (AMD EPYC, Intel Xeon).", "r²SCAN single point, 6 runs (80 atoms): 7 to 12 s each on 16 vCPUs (AMD EPYC).", "HSE06 single point, 6 runs (80 atoms): 12 to 21 s each on 16 vCPUs (AMD EPYC)."]}